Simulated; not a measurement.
{"material": "I4/mmm Mn₂Au(001) on Ia-3 Mg₃P₂(110)", "family": "metals on semiconductors and insulators", "design": {"substrate": "Mg3P2", "film": "Mn2Au", "fit": 1}, "method": "One abrupt interface between two stoichiometric slabs in vacuum, at 0 K, with the film strained to the substrate. Indices are on the axes of each space group's standard setting. Each crystal was relaxed beforehand in r²SCAN+rVV10 in VASP. The learned potential PET-MAD ranked its faces and endings, and with D3 chose the arrangement, and but for magnetic metals and some other magnets set the film's thinning and inner displacements and each slab's far face, which DFT holds as they are. r²SCAN+rVV10 in our DFT code (PAW, 480 eV, dipole correction) relaxed up to 6 Å on each side of the interface, and the same atoms of each slab alone, for up to three pairs of endings. The values are those of the pair with the highest work of separation less the cost of its two cuts, which is the potential's less what the bare slabs gain in DFT. Band edges are those of the unstrained bulk crystals in HSE06, plus any spin–orbit shift from r²SCAN in VASP, lined up by the atoms' potentials in each slab's middle, and followed to the interface along any field there.", "check_against_measurements": {"summary": "The barriers were compared with published measurements on 249 pairs, whatever face was measured and with a pair's two barriers related by its measured gap, and were 0.45 eV off for electrons and 0.53 for holes (root mean square), with the largest misses on wide gaps. Their differences between two substrates under one metal beat predicting none, though for electrons only narrowly without the gaps of over 5 eV, but those between two metals on one substrate didn't: they were 0.44 eV off against 0.38, though 70% of those measured at 0.2 eV or more had the right sign. The works were compared with those of 62 pairs, mostly from liquid drops on ceramics or glass and then raised by 28% (the median by which the solid metals' calculated surface energies exceed their liquids' measured surface tensions), and were 0.76 J/m² too high on average, most of all on nitrides, SiC and diamond, and their differences were worse than predicting none (1.04 against 0.54 J/m²). The dipole is unchecked. Where two metals' barriers were calculated to differ by 0.65 eV or more, the measured difference was typically a third of that, so a ranking of metals is the calculation's, and may not hold in real contacts. The 25 electron barriers that were calculated at 0.6 eV or less, with 1.5 eV or more for holes, were 0.5 eV too low on average. About a fifth of the library was added after this comparison: most of its magnets, ordered alloys and semimetals, every crystal of over 24 atoms, and those with Pr, Nd or a noble gas. Eleven electron barriers with those metals, seven of them Cr's, were then 0.77 eV off, or 0.43 without Cr on BN, which was 2.2 eV too low. Three more were stopped unfinished.", "properties": {"electron barrier": {"bar": "missed, with an error in a change of substrate of 0.63 eV, against a bar of 0.40 and 1.31 for predicting no change", "least_change_taken_as_resolved": "0.65 eV"}, "hole barrier": {"bar": "missed, with an error in a change of substrate of 0.80 eV, against a bar of 0.40 and 1.71 for predicting no change", "least_change_taken_as_resolved": "0.8 eV"}}, "failed": {"a barrier's change between two metals on one substrate": "an error of 0.44 eV, against a bar of 0.40 and 0.38 for predicting no change", "work of separation": "an error in a change of 1.04 J/m², against a bar of 0.45 and 0.54 for predicting no change"}}, "known_limit": "Against measurements of liquid metals on crystals with a gap, this method's works of separation did worse than predicting no change. They are those of ideal, clean faces, and can be many times the measured ones, above all on diamond, SiC and nitrides.", "warnings": ["r²SCAN often makes a magnetic metal's moments too large, as it may Mn₂Au's.", "Only those faces of Mg₃P₂ that have small cells were tried, so it may have one of lower energy.", "Nothing tests how far the two crystals would react in time, or whether this interface could be grown. Other faces, endings or oxygen contents can give very different values."], "caution": "Some of these results are doubtful; see the notes after them.", "substrate": {"formula": "Mg3P2", "space_group": "Ia-3", "lattice_lengths_A": [11.969, 11.969, 11.969], "face": "(110)", "cells_in_the_ending": 1, "outer_planes_before_relaxing": "Mg₄P₃, Mg₂P at 0.4 Å, Mg₃P₃ at 2.2 Å, Mg₃P at 2.5 Å", "on_the_relaxed_bare_face": "each element's outermost atom lies at a depth of 0.0 Å for P and 0.3 Å for Mg", "hse06_gap_eV": 2.23, "r2scan_rvv10_gap_without_spin_orbit_coupling_eV": 1.91, "spin_orbit_coupling_included": false, "bare_ionisation_energy_eV": 5.54, "bare_electron_affinity_eV": 3.31}, "film": {"formula": "Mn2Au", "space_group": "I4/mmm", "lattice_lengths_A": [3.306, 3.306, 8.453], "face": "(001)", "cells_in_the_ending": 1, "outer_planes_before_relaxing": "Mn, Mn at 1.4 Å, Au at 2.8 Å", "on_the_relaxed_bare_face": "each element's outermost atom lies at a depth of 0.0 Å for Mn and 2.8 Å for Au", "space_group_note": "The group is that without the spins. The cell was relaxed in a magnetic order of lower symmetry.", "note": "The lattice lengths are the unstrained crystal's, and the bare levels the strained film's.", "bare_work_function_eV": 3.97}, "fit": "9 cells of Mn₂Au(001) on 1 of Mg₃P₂(110), with [3-10] along [1-1-1], in 101.3 Å² and 181 atoms; the film is strained by +4.5% and −1.5% in the plane and −1.7% along its normal", "values": {"electron_barrier_eV": 0.14, "hole_barrier_eV": 2.09, "work_of_separation_J_per_m2": 1.71, "shortest_distance_across_A": 2.36, "interface_dipole_eV": 0.53}, "standard_errors": {"work_of_separation_J_per_m2": 0.05, "electron_barrier_eV": 0.01, "hole_barrier_eV": 0.01, "interface_dipole_eV": 0.06, "shortest_distance_across_A": 0.03}, "definitions": {"electron_barrier_eV": "The substrate's conduction edge less the Fermi level.", "hole_barrier_eV": "The Fermi level less the substrate's valence edge.", "work_of_separation_J_per_m2": "The energy to part the interface into two relaxed slabs, with the film still strained.", "shortest_distance_across_A": "The shortest distance between an atom of the substrate and one of the film.", "interface_dipole_eV": "How far joining raises the film's levels against the substrate's, from where a common vacuum level puts them.", "standard_errors": "Rough allowances for tied endings, a field in a slab, charge in r²SCAN's bands or a semimetal's gap on the k-mesh. They aren't statistical, and leave out the method's own error."}, "search": ["the learned potential PET-MAD, with D3's dispersion, relaxed 64 placings of 4 pairs of endings, and has a work of separation of 3.32 J/m² for this one", "Mg₃P₂ ends, before relaxing and in one cell of its face, in Mg₄P₃, Mg₂P at 0.4 Å, Mg₃P₃ at 2.2 Å, Mg₃P at 2.5 Å", "Mn₂Au ends, before relaxing and in one cell of its face, in Mn, Mn at 1.4 Å, Au at 2.8 Å", "the potential has no spin, and was given V in place of Mn", "in the search, magnetic Mn₂Au kept its bulk's structure throughout"], "other_endings": ["in the same DFT with Mg₃P₂ ending in Mg₃P₃, Mg₃P at 0.5 Å, Mg₄P₃ at 2.3 Å, Mg₂P at 2.5 Å, which ranks 0.10 J/m² behind: electron barrier 0.12 eV, hole barrier 2.12 eV, dipole +0.64 eV and work of separation 1.61 J/m², with a bare ionisation energy of 5.44 eV for Mg₃P₂ and Mn–P nearest across (its joined cell's furthest atom, of P, moved 1.71 Å; less sure, for a rearranged joined cell and the start of a reaction or of mixing)", "another pair of endings ties with the first, in this ranking or in the potential's alone, so its values could have come first"], "bonding": "shortest distance across 2.36 Å (Mn–P, the film's atom first); contacts within 1.17 times their covalent radii and 0.7 Å of both atoms' shortest: Mn–P 17.8 per nm² at 2.36–2.63 Å, Mn–Mg 26.7 per nm² at 2.78–3.18 Å", "magnetism": ["bulk Mn₂Au is antiferromagnetic, with 4.0 µB on Mn, which came lowest from 8 collinear starts in VASP's r²SCAN before it was relaxed, by 216 meV for each magnetic atom; longer and non-collinear orders weren't tried, and the real crystal's may differ", "in our DFT code's spheres, which differ from VASP's, its magnetic atoms nearest the interface have 3.2 to 3.9 µB on Mn, against 4.2 µB on Mn at the bare face; inside the slab they have 4.0 µB on Mn", "Mn₂Au's cells are counted as magnetic ones, and its slab's moments needn't cancel", "with spins started as in the bulk, the joined cell has −4.3 µB, and its parts −0.4"], "moments_of_the_structures_atoms_bohr_magnetons": [0.0, 0.0, -0.0, -0.0, 0.0, -0.0, 0.0, 0.0, 0.0, 0.0, 0.0, -0.0, -0.0, -0.0, 0.0, 0.0, 0.0, -0.0, 0.0, 0.0, 0.0, 0.0, -0.0, 0.0, 0.0, -0.0, 0.0, -0.0, 0.0, -0.0, 0.0, 0.0, -0.0, 0.0, 0.0, 0.0, 0.0, -0.0, 0.0, 0.0, -0.0, 0.0, 0.0, 0.0, -0.0, -0.0, 0.0, -0.0, 0.0, 0.0, 0.0, 0.0, 0.0, 0.0, 0.0, 0.0, 0.0, -0.0, 0.0, 0.0, 0.0, 0.0, 0.0, 0.0, 0.0, 0.0, 0.0, -0.0, 0.0, 0.0, 0.0, 0.0, -0.0, 0.0, 0.0, 0.01, -0.0, 0.0, -0.0, 0.0, 0.0, 0.01, 0.0, 0.0, -0.0, -0.01, 0.01, 0.02, 0.01, 0.01, -0.03, -0.03, -0.02, -0.0, 0.01, -0.05, -0.04, -0.02, -0.03, -0.04, -0.08, -4.11, 4.0, -0.01, -4.02, 4.01, 0.0, -3.98, 3.69, -0.08, -4.11, 4.0, -0.01, -4.02, 3.95, -0.01, -3.74, 3.74, -0.07, -4.11, 4.0, -0.0, -3.98, 3.98, -0.01, -3.91, 3.22, -0.08, -4.11, 4.0, -0.01, -4.01, 4.01, 0.01, -4.04, 3.79, -0.08, -4.11, 4.0, -0.01, -3.99, 4.0, 0.0, -4.07, 3.88, -0.08, -4.11, 4.0, -0.0, -4.01, 4.04, 0.01, -3.66, 3.45, -0.07, -4.11, 4.0, -0.0, -4.0, 3.97, -0.0, -3.65, 3.6, -0.07, -4.11, 4.0, -0.01, -4.01, 3.98, -0.01, -3.98, 3.7, -0.08, -4.11, 4.0, -0.01, -4.03, 3.94, 0.02, -3.98, 3.79], "structure": {"cell_A": [[10.365, 0.0, 0.0], [-3.455, 9.772, 0.0], [0.0, 0.0, 46.08]], "symbols": "Mg Mg P Mg P P Mg P Mg Mg P Mg Mg Mg P P Mg Mg Mg P Mg Mg P Mg P P Mg P Mg Mg P Mg Mg Mg P P Mg Mg Mg P Mg Mg P Mg P P Mg P Mg Mg P Mg Mg Mg P P Mg Mg Mg P Mg Mg P Mg P P Mg P Mg Mg P Mg Mg Mg P P Mg Mg Mg P Mg Mg P Mg P P Mg P Mg Mg P Mg Mg Mg P P Mg Mg Mg P Au Mn Mn Au Mn Mn Au Mn Mn Au Mn Mn Au Mn Mn Au Mn Mn Au Mn Mn Au Mn Mn Au Mn Mn Au Mn Mn Au Mn Mn Au Mn Mn Au Mn Mn Au Mn Mn Au Mn Mn Au Mn Mn Au Mn Mn Au Mn Mn Au Mn Mn Au Mn Mn Au Mn Mn Au Mn Mn Au Mn Mn Au Mn Mn Au Mn Mn Au Mn Mn Au Mn Mn", "substrate_atoms": 100, "positions_from_the_learned_potential_A": [[0.94, 4.81, 7.2], [4.31, 2.54, 7.19], [4.99, 0.21, 7.05], [7.43, 6.69, 7.46], [1.79, 2.48, 7.28], [5.17, 7.39, 7.21], [2.83, 7.98, 7.49], [-1.51, 4.7, 7.43], [-0.65, 2.34, 7.74], [2.65, 0.11, 7.78], [1.91, 6.11, 9.1], [5.89, 8.78, 9.17], [5.91, 1.01, 9.24], [4.55, 5.99, 9.21], [5.06, 3.52, 9.41], [-1.92, 8.3, 9.34], [7.56, 3.78, 9.47], [2.45, 3.57, 9.55], [-0.6, 6.09, 9.51], [8.47, 1.34, 9.61], [-0.84, 9.65, 11.23], [2.42, 7.32, 11.29], [5.01, 7.45, 11.32], [-0.61, 2.58, 11.47], [-1.72, 4.9, 11.51], [5.18, 0.01, 11.51], [7.49, 7.2, 11.56], [1.89, 2.33, 11.69], [4.51, 2.47, 11.72], [7.74, 0.1, 11.77], [-1.56, 8.44, 13.41], [7.52, 3.68, 13.47], [4.51, 6.28, 13.48], [-0.61, 6.0, 13.53], [1.89, 6.34, 13.61], [8.8, 1.45, 13.61], [2.4, 3.87, 13.7], [0.97, 8.79, 13.75], [0.97, 0.98, 13.75], [5.02, 3.78, 13.81], [4.42, 9.77, 15.45], [-2.63, 7.52, 15.51], [8.47, 5.0, 15.53], [4.28, 2.16, 15.67], [5.18, 7.33, 15.73], [1.73, 2.44, 15.73], [-0.83, 2.73, 15.78], [1.89, 9.66, 15.93], [2.63, 7.14, 15.95], [5.94, 4.89, 16.0], [8.8, 1.11, 17.65], [2.49, 3.9, 17.71], [-0.97, 5.87, 17.71], [1.06, 1.01, 17.76], [-1.89, 8.32, 17.85], [5.02, 3.43, 17.85], [0.61, 8.66, 17.93], [5.85, 8.37, 17.98], [6.3, 1.2, 17.98], [1.56, 6.22, 18.04], [6.08, 4.79, 19.69], [9.31, 2.41, 19.74], [1.56, 2.56, 19.76], [2.85, 7.46, 19.91], [5.18, -0.0, 19.96], [-1.73, 4.89, 19.96], [4.06, 2.31, 20.02], [5.35, 7.21, 20.16], [-2.4, 7.36, 20.18], [0.83, 4.98, 20.24], [5.32, 3.56, 22.02], [0.61, 8.58, 21.93], [1.01, 1.3, 21.84], [6.28, 1.13, 21.97], [8.76, 1.44, 22.1], [1.9, 6.36, 22.14], [5.85, 8.79, 22.04], [7.88, 3.87, 22.19], [4.41, 5.9, 22.14], [-1.87, 8.61, 22.32], [0.98, 4.65, 23.64], [4.22, 2.56, 24.13], [5.03, 0.14, 23.95], [7.71, 6.84, 23.9], [1.66, 2.3, 24.0], [5.22, 7.44, 24.02], [2.68, 7.7, 24.37], [-1.45, 4.71, 24.39], [9.35, 2.11, 24.52], [-0.95, 9.71, 24.51], [3.07, 6.94, 26.98], [6.13, 7.89, 26.38], [5.49, 0.37, 26.39], [4.5, 5.46, 25.35], [4.28, 3.41, 26.92], [-1.14, 8.96, 26.98], [7.31, 4.72, 26.41], [1.36, 2.63, 26.44], [0.03, 5.74, 26.4], [8.44, 1.37, 26.94], [3.31, 1.41, 39.03], [5.42, 0.33, 37.63], [3.31, 1.41, 36.28], [5.42, 0.33, 34.87], [3.31, 1.41, 33.47], [1.2, 2.5, 32.12], [3.31, 1.41, 30.72], [5.42, 0.33, 29.31], [3.31, 1.41, 27.96], [0.24, 0.33, 39.03], [-1.11, 9.01, 37.63], [0.24, 0.33, 36.28], [-1.11, 9.01, 34.87], [0.24, 0.33, 33.47], [8.49, 1.41, 32.12], [0.24, 0.33, 30.72], [-1.11, 9.01, 29.31], [0.24, 0.33, 27.96], [4.08, 9.01, 39.03], [6.19, 7.93, 37.63], [4.08, 9.01, 36.28], [6.19, 7.93, 34.87], [4.08, 9.01, 33.47], [5.42, 0.33, 32.12], [4.08, 9.01, 30.72], [6.19, 7.93, 29.31], [4.08, 9.01, 27.96], [2.16, 4.67, 39.03], [4.27, 3.58, 37.63], [2.16, 4.67, 36.28], [4.27, 3.58, 34.87], [2.16, 4.67, 33.47], [0.04, 5.75, 32.12], [2.16, 4.67, 30.72], [4.27, 3.58, 29.31], [2.16, 4.67, 27.96], [-0.91, 3.58, 39.03], [1.2, 2.5, 37.63], [-0.91, 3.58, 36.28], [1.2, 2.5, 34.87], [-0.91, 3.58, 33.47], [7.34, 4.67, 32.12], [-0.91, 3.58, 30.72], [1.2, 2.5, 29.31], [-0.91, 3.58, 27.96], [6.38, 2.5, 39.03], [8.49, 1.41, 37.63], [6.38, 2.5, 36.28], [8.49, 1.41, 34.87], [6.38, 2.5, 33.47], [4.27, 3.58, 32.12], [6.38, 2.5, 30.72], [8.49, 1.41, 29.31], [6.38, 2.5, 27.96], [1.0, 7.93, 39.03], [3.12, 6.84, 37.63], [1.0, 7.93, 36.28], [3.12, 6.84, 34.87], [1.0, 7.93, 33.47], [-1.11, 9.01, 32.12], [1.0, 7.93, 30.72], [3.12, 6.84, 29.31], [1.0, 7.93, 27.96], [-2.07, 6.84, 39.03], [0.04, 5.75, 37.63], [-2.07, 6.84, 36.28], [0.04, 5.75, 34.87], [-2.07, 6.84, 33.47], [6.19, 7.93, 32.12], [-2.07, 6.84, 30.72], [0.04, 5.75, 29.31], [-2.07, 6.84, 27.96], [5.23, 5.75, 39.03], [7.34, 4.67, 37.63], [5.23, 5.75, 36.28], [7.34, 4.67, 34.87], [5.23, 5.75, 33.47], [3.12, 6.84, 32.12], [5.23, 5.75, 30.72], [7.34, 4.67, 29.31], [5.23, 5.75, 27.96]], "relaxed_positions_A": [[0.94, 4.81, 7.2], [4.31, 2.54, 7.19], [4.99, 0.21, 7.05], [7.43, 6.69, 7.46], [1.79, 2.48, 7.28], [5.17, 7.39, 7.21], [2.83, 7.98, 7.49], [-1.51, 4.7, 7.43], [-0.65, 2.34, 7.74], [2.65, 0.11, 7.78], [1.91, 6.11, 9.1], [5.89, 8.78, 9.17], [5.91, 1.01, 9.24], [4.55, 5.99, 9.21], [5.06, 3.52, 9.41], [-1.92, 8.3, 9.34], [7.56, 3.78, 9.47], [2.45, 3.57, 9.55], [-0.6, 6.09, 9.51], [8.47, 1.34, 9.61], [-0.84, 9.65, 11.23], [2.42, 7.32, 11.29], [5.01, 7.45, 11.32], [-0.61, 2.58, 11.47], [-1.72, 4.9, 11.51], [5.18, 0.01, 11.51], [7.49, 7.2, 11.56], [1.89, 2.33, 11.69], [4.51, 2.47, 11.72], [7.74, 0.1, 11.77], [-1.56, 8.44, 13.41], [7.52, 3.68, 13.47], [4.51, 6.28, 13.48], [-0.61, 6.0, 13.53], [1.89, 6.34, 13.61], [8.8, 1.45, 13.61], [2.4, 3.87, 13.7], [0.97, 8.79, 13.75], [0.97, 0.98, 13.75], [5.02, 3.78, 13.81], [4.42, 9.77, 15.45], [-2.63, 7.52, 15.51], [8.47, 5.0, 15.53], [4.28, 2.16, 15.67], [5.18, 7.33, 15.73], [1.73, 2.44, 15.73], [-0.83, 2.73, 15.78], [1.89, 9.66, 15.93], [2.63, 7.14, 15.95], [5.94, 4.89, 16.0], [8.8, 1.11, 17.65], [2.49, 3.9, 17.71], [-0.97, 5.87, 17.71], [1.06, 1.01, 17.76], [-1.89, 8.32, 17.85], [5.02, 3.43, 17.85], [0.61, 8.66, 17.93], [5.85, 8.37, 17.98], [6.3, 1.2, 17.98], [1.56, 6.22, 18.04], [6.08, 4.79, 19.69], [9.31, 2.41, 19.74], [1.56, 2.56, 19.76], [2.85, 7.46, 19.91], [5.18, 0.0, 19.96], [-1.73, 4.89, 19.96], [4.06, 2.31, 20.02], [5.35, 7.21, 20.16], [-2.4, 7.36, 20.18], [0.83, 4.98, 20.24], [5.35, 3.53, 21.94], [0.62, 8.56, 21.94], [1.02, 1.35, 21.91], [6.32, 1.11, 21.98], [8.8, 1.45, 22.12], [1.89, 6.35, 22.07], [5.82, 8.74, 22.16], [7.91, 3.89, 22.24], [4.39, 5.84, 22.18], [-1.88, 8.63, 22.32], [1.19, 4.79, 23.9], [4.28, 2.56, 24.09], [5.07, 0.09, 23.96], [7.71, 6.85, 23.91], [1.7, 2.33, 24.11], [5.23, 7.23, 24.12], [2.67, 7.62, 24.32], [-1.44, 4.77, 24.44], [9.49, 2.21, 24.54], [-0.9, 9.74, 24.52], [3.21, 7.55, 27.08], [5.98, 8.2, 26.35], [5.76, 0.46, 26.34], [4.01, 5.39, 25.7], [4.82, 3.03, 26.68], [-1.18, 8.98, 26.93], [7.19, 4.74, 26.43], [1.74, 3.04, 26.52], [-0.1, 5.96, 26.39], [8.67, 1.41, 26.88], [3.37, 1.61, 39.1], [5.48, 0.53, 37.7], [3.37, 1.61, 36.35], [5.48, 0.53, 34.95], [3.37, 1.61, 33.55], [1.29, 2.74, 32.15], [3.38, 1.59, 30.73], [5.5, 0.48, 29.42], [3.41, 1.24, 27.96], [0.3, 0.53, 39.1], [-1.05, 9.21, 37.7], [0.3, 0.53, 36.35], [-1.05, 9.21, 34.95], [0.3, 0.53, 33.55], [8.58, 1.65, 32.19], [0.37, 0.57, 30.79], [-1.09, 9.13, 29.44], [0.38, 0.56, 27.97], [4.14, 9.21, 39.1], [6.25, 8.13, 37.7], [4.14, 9.21, 36.35], [6.25, 8.13, 34.95], [4.14, 9.21, 33.55], [5.46, 0.52, 32.18], [4.16, 9.29, 30.86], [6.23, 8.2, 29.46], [4.24, 9.38, 28.16], [2.22, 4.87, 39.1], [4.33, 3.79, 37.7], [2.22, 4.87, 36.35], [4.33, 3.79, 34.95], [2.22, 4.87, 33.55], [0.1, 5.94, 32.16], [2.24, 4.94, 30.71], [4.34, 3.7, 29.12], [2.15, 5.4, 27.96], [-0.85, 3.79, 39.1], [1.26, 2.7, 37.7], [-0.85, 3.79, 36.35], [1.26, 2.7, 34.95], [-0.85, 3.79, 33.55], [7.39, 4.84, 32.17], [-0.83, 3.79, 30.76], [1.35, 2.78, 29.33], [-0.88, 3.58, 27.98], [6.44, 2.7, 39.1], [8.55, 1.61, 37.7], [6.44, 2.7, 36.35], [8.55, 1.61, 34.95], [6.44, 2.7, 33.55], [4.31, 3.76, 32.12], [6.43, 2.68, 30.76], [8.67, 1.59, 29.48], [6.75, 2.45, 28.04], [1.07, 8.13, 39.1], [3.18, 7.04, 37.7], [1.07, 8.13, 36.35], [3.18, 7.04, 34.95], [1.07, 8.13, 33.55], [-1.05, 9.19, 32.17], [1.01, 8.1, 30.78], [3.18, 7.23, 29.51], [0.98, 8.17, 27.98], [-2.0, 7.04, 39.1], [0.11, 5.96, 37.7], [-2.0, 7.04, 36.35], [0.11, 5.96, 34.95], [-2.0, 7.04, 33.55], [6.25, 8.13, 32.19], [-2.06, 6.99, 30.79], [-0.02, 5.92, 29.31], [-2.29, 7.06, 28.02], [5.29, 5.96, 39.1], [7.4, 4.87, 37.7], [5.29, 5.96, 36.35], [7.4, 4.87, 34.95], [5.29, 5.96, 33.55], [3.17, 7.07, 32.18], [5.26, 5.92, 30.78], [7.37, 4.84, 29.32], [5.22, 6.2, 28.12]], "largest_force_eV_per_A": 0.022}, "notes_on_the_results": {"warnings": ["The joined cell has rearranged, moving an atom of P in Mg₃P₂ by 2.3 Å, and another search could end elsewhere.", "The crystals have begun to react or mix, and the values include that. These atoms have lost at least half of their shortest bonds to their own crystal, and are bonded to the other: 1 P of Mg₃P₂ (from Mg to Mn)."]}, "run_times": ["structure search with the learned potential PET-MAD and D3 (181 atoms): 400 s on 16 vCPUs (AMD EPYC).", "r²SCAN+rVV10 potentials and edges of a bulk crystal in our DFT code (40 atoms): 16 s on 16 vCPUs (Intel Xeon).", "HSE06 band edges of a bulk crystal in our DFT code (40 atoms): 53 s on 16 vCPUs (Intel Xeon).", "r²SCAN+rVV10 relaxation of a slab in our DFT code, 7 runs (81 to 181 atoms): 29 to 4,058 s each on 16 vCPUs (AMD EPYC, Intel Xeon).", "r²SCAN+rVV10 single point of a slab in our DFT code, 3 runs (81 to 181 atoms): 217 to 858 s each on 60 vCPUs (Intel Xeon).", "r²SCAN+rVV10 single point of a slab in our DFT code, 2 runs (100 atoms): 115 to 158 s each on 16 vCPUs (AMD EPYC, Intel Xeon)."]}